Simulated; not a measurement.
{"property": "segregation of a dopant, solute or vacancy to a planar fault", "host": "W", "host_structure": "bcc", "fault": "top of the slip by 1/2[1 -1 1] on (1 1 0)", "guest": "Co on a site of W", "series": ["Guests on sites of W at the top of the slip by 1/2[1 -1 1] on (1 1 0) in bcc W"], "definition": "A segregation energy is that of the cell with the guest at a site, less that with it at the reference, 10.2 Å from the fault's middle. A negative one means that the fault binds the guest. The crystal has slipped by 0.50 of the vector, where its energy is highest, so a negative one lowers the barrier to slip.", "method": "r²SCAN, with plane waves and PAW, in a fixed periodic cell of 120 sites, in which the faults lie 23 Å apart and the guest 9.0 Å from its images. The learned potential PET-MAD, which knows no charge, relaxed 15 starts, with the guest or its neighbours pushed off each site. r²SCAN relaxed every atom, from each ideal site, keeping each start's symmetry, with each atomic plane's centre held sideways. The plane waves faded out smoothly about a cutoff of 510 eV, with Gaussian smearing of 0.2 eV, and energies are taken to zero width. It was relaxed on 4×3×1 k-points, and its energy is on 7×6×2 (generalised). The DFT code's search for lower electronic states ran on each final structure, on the coarser mesh, and included magnetic ones. PBEsol and RPBE repeated the main sites as single points on r²SCAN's structures, at 390 and 390 eV. The structures were scaled by 0.995 for PBEsol and 1.009 for RPBE, which brings the pure host to that functional's own volume. There is no spin–orbit coupling, and no vibration or temperature. Neighbours are listed out to 3.35 Å, or to 1.22 times the nearest one's distance if that is more.", "known_errors": "These segregation energies haven't been checked against measurements. Wider or longer cells, or denser k-meshes, moved the energies of ten substitutional solutes in nonmagnetic elemental metals by 0.005 eV (5%) on average, and at most by 0.02. Larger cells weren't tried in compounds. A search with three times the starts and no symmetry changed one of 13 cases drawn at random, none of them an interstitial, by over 0.01 eV. That was Ni in TiN, by 0.06, which can leave its site in several directions. A metal's expansion is an estimate, corrected by the finer mesh's stress and a guessed stiffness, and can differ by 0.05 Å from its relaxed structure's.", "segregation_energy_on_the_site_nearest_the_fault's_middle_eV": {"r2SCAN": -0.637, "PBEsol": -0.753, "RPBE": -0.667}, "agreement": "The methods agree on the sign. They span 0.116, or 17% of their mean size.", "sites": [{"height_ang": -1.22, "segregation_energy_eV": {"r2SCAN": -0.637, "PBEsol": -0.753, "RPBE": -0.667}, "r2SCAN": {"without_the_guest": {"neighbours_ang": "6 W at 2.744, 2 W at 2.796, 4 W at 3.169", "bader_charge_e": 0.0}, "neighbours_ang": "2 W at 2.638, 1 W at 2.701, 1 W at 2.708, 2 W at 2.719, 2 W at 2.805, 2 W at 3.064, 2 W at 3.127", "move_off_the_site_ang": 0.12, "bader_charge_e": -0.2, "moment_muB": 1.73, "segregation_on_the_coarser_mesh_eV": -0.658}}, {"height_ang": -3.46, "segregation_energy_eV": {"r2SCAN": -0.146, "PBEsol": -0.153, "RPBE": -0.145}, "r2SCAN": {"without_the_guest": {"neighbours_ang": "2 W at 2.738, 6 W at 2.744, 2 W at 3.164, 4 W at 3.169", "bader_charge_e": 0.0}, "neighbours_ang": "2 W at 2.720, 4 W at 2.735, 2 W at 2.739, 3 W at 3.130, 1 W at 3.134, 2 W at 3.143", "move_off_the_site_ang": 0.01, "bader_charge_e": -0.12, "moment_muB": 1.83, "segregation_on_the_coarser_mesh_eV": -0.135}}, {"height_ang": -5.69, "segregation_energy_eV": {"r2SCAN": 0.013}, "r2SCAN": {"without_the_guest": {"neighbours_ang": "2 W at 2.738, 6 W at 2.744, 4 W at 3.166, 2 W at 3.169", "bader_charge_e": 0.0}, "neighbours_ang": "5 W at 2.730, 3 W at 2.736, 4 W at 3.135, 2 W at 3.143", "move_off_the_site_ang": 0.01, "bader_charge_e": -0.11, "moment_muB": 1.88, "segregation_on_the_coarser_mesh_eV": 0.017}}, {"height_ang": -7.93, "segregation_energy_eV": {"r2SCAN": 0.023}, "r2SCAN": {"without_the_guest": {"neighbours_ang": "8 W at 2.745, 6 W at 3.169", "bader_charge_e": 0.0}, "neighbours_ang": "6 W at 2.734, 2 W at 2.739, 5 W at 3.138, 1 W at 3.144", "move_off_the_site_ang": 0.0, "bader_charge_e": -0.11, "moment_muB": 1.89, "segregation_on_the_coarser_mesh_eV": 0.043}}, {"height_ang": -10.18, "role": "the reference", "stands_at_eV": 0.0, "r2SCAN": {"without_the_guest": {"neighbours_ang": "8 W at 2.744, 6 W at 3.169", "bader_charge_e": 0.0}, "neighbours_ang": "5 W at 2.734, 3 W at 2.738, 5 W at 3.138, 1 W at 3.143", "move_off_the_site_ang": 0.0, "bader_charge_e": -0.1, "moment_muB": 1.89}}], "change_in_the_fault's_energy_for_each_percent_of_those_sites_mJ_per_m2": {"about": "It's an estimate for dilute guests spread at random, with no segregation. One part sums the energies on the 6 atomic planes of W nearest the fault, and is uncertain by about 3.1, from the reference alone. The other is from the clean fault's energies in the DFT code under biaxial strains of ±2%, as each per cent changes the lattice by −0.07%, taken as alike along all axes.", "r2SCAN": -36.1, "its_parts": {"from_the_sites": -34.8, "from_the_lattice": -1.3}}, "relaxation_volume_at_the_reference_from_the_cell's_pressure_r2SCAN_ang3": -3.4, "clean_fault_r2SCAN": {"energy_mJ_per_m2": 1942, "expansion_along_the_normal_ang": 0.18, "volume_for_each_site_ang3": 16.04}, "perfect_crystal_r2SCAN": {"space_group": "Im-3m (229)", "unstrained_cell_to_which_the_indices_refer": {"a_ang": 3.169, "b_ang": 3.169, "c_ang": 3.169, "alpha": 90.0, "beta": 90.0, "gamma": 90.0}, "bulk_modulus_at_fixed_shape_and_sites_GPa": 319}, "structures_r2SCAN": {"about": "The atoms are those nearest the guest, in Å from it, with z along the fault's normal.", "cell_ang": [[7.318, -5.175, 0.0], [1.83, 10.35, 0.0], [0.457, -1.294, 22.59]], "at_a_height_of_-1.22_ang": ["Co 0.000 0.000 0.000", "W 0.919 1.290 -2.110", "W -0.920 -1.292 -2.110", "W -0.905 2.542 0.125", "W 0.905 -2.549 0.123", "W 2.715 -0.012 0.128", "W -2.717 0.010 0.127", "W 1.354 -0.007 2.456", "W -1.358 0.005 2.456", "W -1.810 1.280 -2.115", "W 1.810 -1.282 -2.114", "W 1.807 2.548 0.121", "W -1.807 -2.549 0.121", "W 0.462 2.617 2.567", "W -0.464 -2.618 2.566", "W 2.282 -2.580 2.534", "W -2.280 2.579 2.539", "W 0.000 -0.001 -4.356", "W 0.001 3.876 -2.113", "W -0.002 -3.878 -2.114", "W 3.660 1.290 -2.115", "W -3.662 -1.292 -2.116", "W 3.659 -2.586 0.099", "W 4.110 0.003 2.548", "W 3.200 2.590 2.548", "W -3.201 -2.593 2.550", "W 0.455 -1.286 4.763", "W -0.456 1.284 4.765"], "at_the_reference": ["Co 0.000 0.000 0.000", "W -0.913 2.575 -0.001", "W 0.912 1.288 -2.231", "W 0.912 1.287 2.232", "W -0.914 -1.292 -2.230", "W -0.914 -1.292 2.232", "W 2.737 -0.004 -0.001", "W 0.911 -2.581 -0.001", "W -2.739 -0.001 0.000", "W -1.813 1.279 -2.216", "W 1.811 -1.283 -2.216", "W 1.813 2.562 -0.001", "W -1.814 1.279 2.219", "W 1.813 -1.284 2.219", "W -1.815 -2.566 -0.001", "W -0.001 -0.002 4.473", "W -0.001 3.876 -2.234", "W 3.656 1.289 -2.234", "W -0.001 3.876 2.236", "W -0.001 -0.002 -4.475", "W 3.656 1.290 2.236", "W -3.658 -1.294 -2.234", "W 0.000 -3.880 -2.233", "W -0.001 -3.880 2.236", "W -3.658 -1.294 2.236", "W 3.658 -2.590 -0.001"]}, "run_times": ["r²SCAN relaxation of the perfect crystal, in the DFT code (1 atoms): 11 s on 8 vCPUs (AMD EPYC).", "r²SCAN single points of the perfect crystal, in the DFT code (10 atoms): 65 s on 8 vCPUs (AMD EPYC).", "r²SCAN relaxations and single points along a slip, in the DFT code (10 atoms): 634 s on 16 vCPUs (AMD EPYC).", "a search of a guest's sites and forms on the learned potential PET-MAD (120 atoms): 47 s on 16 vCPUs (AMD EPYC).", "r²SCAN runs of the wide cell without a guest, in the DFT code, 2 runs (120 atoms): 778 to 864 s each on 16 vCPUs (AMD EPYC, AMD EPYC 9755).", "r²SCAN relaxation and single point of a guest at one site, in the DFT code (120 atoms): 2,131 s on 32 vCPUs (AMD EPYC 9755).", "r²SCAN relaxation and single point of a guest at one site, in the DFT code, 4 runs (120 atoms): 79 to 93 s each on one H100.", "PBEsol search for the perfect crystal's volume, in the DFT code (1 atoms): 5 s on 8 vCPUs (AMD EPYC).", "PBEsol single points on r²SCAN's structures, in the DFT code, 3 runs (120 atoms): 32 to 33 s each on one H100.", "RPBE search for the perfect crystal's volume, in the DFT code (1 atoms): 5 s on 8 vCPUs (AMD EPYC).", "RPBE single points on r²SCAN's structures, in the DFT code, 3 runs (120 atoms): 33 to 34 s each on one H100."]}